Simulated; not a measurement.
{"reaction": "TiF4 + SiHCl → Ti(SiHClF)F3", "what": "Insertion in the gas: SiHCl inserts into the Ti–F bond.", "about": "One reaction of two uncharged molecules in the gas. The first is a precursor for atomic layer or chemical vapour deposition, a fragment of one or the product of its earlier exchanges, and the other a co-reactant, etchant, by-product or radical that it may meet. Such reactions run where doses overlap, and are only analogues of those on a surface. The reaction was listed by rule, so the same pair may react faster in another way, and its molecules may never have been made. Each is taken as a monomer, though some, such as BH3 and many of Al's, dimerise. Formulas show which atoms are joined, and no multiple bonds.", "method": {"program": "PySCF 2.15.1, in Gaussian basis sets with density fitting. Elements beyond Kr have scalar-relativistic core potentials, and lighter ones no relativity.", "search": "The learned potential OrbMol-v2 searched each molecule's shapes, conformers and spins. It sought the path from random guesses with the bonds half made, and by drawing the free molecules together, and followed each saddle down on both sides. Isomers of one complex are taken to interconvert freely.", "structures": "The lowest few forms of each molecule and the lowest path's saddles were relaxed in ωB97X-D3(BJ), in def2-TZVP with def2-SVP on C and H. So were that path's intermediates, and the reactants' complex and the deepest one where the potential binds them by over 34 kJ/mol, in one whole spin. That functional also gave the harmonic vibrations (by finite differences), the dipoles, the Mayer bond orders and the Hirshfeld charges, whose free atoms are spherical, spin-restricted Hartree–Fock ones.", "energies": "Single points on those structures in def2-TZVPD, with no counterpoise correction. ωB97M-V is the main method, and each molecule has the spin that is lowest in it. Open shells are unrestricted, and so is a singlet saddle, pair's complex or molecule with a partly filled d shell, where ωB97X-D3(BJ) finds that lower. Those states were tested for stability only in that functional, from which the others start. The d⁰ molecules of Cr, Ru and Os were tested too, unless a doubt says otherwise, but are taken as open shells only where all four functionals prefer that by 8 kJ/mol or more, since exact exchange favours it. Other singlet molecules are restricted and untested. r²SCAN has no exact exchange, and usually puts barriers too low. Spin–orbit coupling is left out, but for the levels of free O, OH and halogen atoms, which are from separate first-order PBE0 runs in our DFT code.", "CCSD(T)": "On restricted Hartree–Fock orbitals with a frozen core, in def2-TZVPP, plus MP2's change on going to def2-QZVPP. It isn't extrapolated to a complete basis. Transition metals' outer s and p shells, and the d shells of Ga to Br and In to I, are correlated in these valence bases with no counterpoise correction, which overbinds their saddles and complexes (by up to 26 kJ/mol, or 39%, in a few tests in MP2).", "thermal_terms": "Ideal gases at 1 bar, of rigid rotors with unscaled harmonic vibrations, each in one conformer. The entropy of modes under about 100 cm⁻¹ is damped by Grimme's formula. All the methods share these terms.", "rates": "Transition-state theory from the free reactants over each saddle, with Eckart's tunnelling. That is in series with their meeting, as hard spheres 5 Å across, and with the products' parting, by detailed balance with such a meeting (or for a single product, with its falling apart at kT/h). They're forward rates, in the limit of high pressure, with any complex in a steady state. An error of 10 kJ/mol changes one eightfold at 300 °C. The shared entropies' error can be tenfold too, and isn't in the spread."}, "known_errors": ["Against measurements on small molecules, ωB97M-V missed three of our five marks. Its reaction enthalpies are off by 7 kJ/mol on average (8%) in 27 cases with no transition metal, which passed, and by 20 (24%) in 14 with one, which missed. Its 16 rates of abstraction are off threefold on average, which passed. Its 12 other rates are off twentyfold, and their changes between like cases by 106%, which missed. The worst are its only two of transition metals: Ti(NMe2)4 with NH3 is ten million times too slow, for no known reason, and Fe(CO)4 with H2, which changes spin, 20,000 times too fast. Its 20 activation energies are off by 7 kJ/mol (42%), which missed. In that order CCSD(T), which lacks that Ti case, is off by 6%, 16%, elevenfold, eightfold and 21%. Four more cases have no calculated rate. Nearly all the rates are of silanes and germanes, and none is of Mo, W, Ru, Rh or Ir, nor of an exchange between centres, a silylation, an addition to an oxo or a transfer of O.", "In 47 random cases with a rate, most of them small, a separate search from other random starts gave one over ten times higher in 1 (2%), by 300,000 times, and over ten times lower in 2.", "DFT refines only the potential's lowest saddle for a stage, unless that fails. "], "molecules": {"TiF4": {"spin": "singlet", "reacting_bonds": ["Ti–F 1.74 Å, order 0.98"], "dipole_D": 0.0, "symmetry_number": 12}, "SiHCl": {"spin": "singlet", "dipole_D": 1.05, "symmetry_number": 1}, "Ti(SiHClF)F3": {"spin": "singlet", "reacting_bonds": ["Ti–Si 2.55 Å, order 0.93", "Si–F 1.60 Å, order 1.12"], "dipole_D": 1.19, "symmetry_number": 1}}, "the_parted_bond_in_the_product": "Ti–F 3.45 Å, order 0.03", "reaction_enthalpy_at_298_K_kJ_mol": {"ωB97M-V": -117.7, "PW6B95-D3(BJ)": -125.6, "PBE0-D3(BJ)": -131.7, "r²SCAN-D4": -129.4, "CCSD(T)": -123.3, "range": "14.0 kJ/mol, 11% of their mean size", "signs": "agree"}, "of_which_zero_point_kJ_mol": 9.8, "reaction_entropy_at_298_K_J_mol_K": -135.7, "ωB97M-V_reaction_free_energy_at_1_bar_kJ_mol": {"100 °C": -66.1, "200 °C": -51.1, "300 °C": -36.1, "400 °C": -21.1}, "paths": [{"whole_spin": "singlet", "tries": 64, "path": "The lowest found. A lower one may exist.", "stages": [{"no_barrier": "On the potential the free reactants can fall together into the product with no barrier. ωB97X-D3(BJ) single points at 23 places on that approach, from +0 to -162 kJ/mol over those molecules in their lowest spins, show none over 4 kJ/mol, though one between two of them wouldn't show, and that functional and basis tend to bind more than ωB97M-V does."}], "lowest_complexes_found": [{"what": "the reactants' complex", "enthalpy_over_the_free_reactants_at_298_K_kJ_mol": {"ωB97M-V": -47.6, "PW6B95-D3(BJ)": -51.4, "PBE0-D3(BJ)": -46.4, "r²SCAN-D4": -54.5, "range": "8.1 kJ/mol, 16% of their mean size", "signs": "agree"}, "entropy_at_298_K_J_mol_K": -148.0, "parting": ["Ti–F 2.08 Å, order 0.33"], "forming": ["Ti–Si 3.20 Å, order 0.03", "Si–F 1.77 Å, order 0.65"], "other_bonds_between_the_two": ["Ti–Cl 2.36 Å, order 0.70"], "charge_on_the_first_reactants_atoms_e": -0.05}]}], "rates": {"no_saddle": "The methods enter only by the reaction's free energy, so their agreement says nothing of the rate's error.", "°C": [100, 200, 300, 400], "log10_rate_constant_cm3_per_molecule_and_s": {"hard spheres": [-9.5, -9.4, -9.4, -9.3]}, "ωB97M-V_log10_chance_per_collision": [0.0, 0.0, 0.0, 0.0], "ωB97M-V_limited_at_300_°C_by": "the reactants' meeting, so this is only a ceiling, and the need to line up can make the real rate far lower"}, "doubts": ["A single product has to lose its energy in collisions, so at a reactor's low pressure the rate can be far lower, or the product may fall apart in another way."], "run_times": ["search over shapes, conformers and spins, with the learned potential OrbMol-v2, 3 runs (3 to 8 atoms): 14 to 17 s each on 4 vCPUs (AMD EPYC).", "ωB97X-D3(BJ) relaxations and vibrations, and single points in four functionals, in PySCF, 2 runs (5 to 8 atoms): 105 to 408 s each on 8 vCPUs (AMD EPYC).", "ωB97X-D3(BJ) relaxations and vibrations, and single points in four functionals, in PySCF (3 atoms): 33 s on 4 vCPUs (AMD EPYC).", "search for a reaction's path, with the learned potential OrbMol-v2 (8 atoms): 79 s on 16 vCPUs (Intel Xeon).", "ωB97X-D3(BJ) single points along a path, in PySCF (8 atoms): 251 s on 8 vCPUs (AMD EPYC).", "ωB97X-D3(BJ) relaxation of a complex, its vibrations, and single points in four functionals, in PySCF (8 atoms): 494 s on 8 vCPUs (AMD EPYC).", "CCSD(T) in a triple-zeta basis, and MP2 in that and a quadruple-zeta one, in PySCF (5 atoms): 162 s on 8 vCPUs (AMD EPYC).", "CCSD(T) in a triple-zeta basis, and MP2 in that and a quadruple-zeta one, in PySCF (3 atoms): 40 s on 4 vCPUs (AMD EPYC).", "CCSD(T) in a triple-zeta basis, and MP2 in that and a quadruple-zeta one, in PySCF (8 atoms): 2,323 s on 16 vCPUs (Intel Xeon)."]}